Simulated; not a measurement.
{"title": "Ordered monolayers of R–COOH (R = undec-10-enyl) on bare anatase TiO₂(101)", "method": "Plane-wave PAW DFT in VASP 6.6.1, at 0 K with no vibrations. rev-vdW-DF2 relaxed the structures, and r²SCAN+rVV10, optB88-vdW and BEEF-vdW are single points on those. The three vdW-DFs use VASP's recommended PAW datasets at 500 eV, and r²SCAN+rVV10 harder ones at 600 eV. The single points have real-space projectors, a dipole correction and on a metal a finer mesh of k-points than the relaxations. Smearing is Gaussian, of 0.15 eV on a metal and otherwise 0.03, and energies are extrapolated to none. At each density, rigid molecules with extended chains were packed from random starts, the learned potential PET-MAD-S with D3 relaxed and varied the best of those, and DFT relaxed the lowest few. The free molecule is the lowest of up to four conformers, with its chain extended. A second search on the potential began from the lowest arrangements of the heads and their protons that it had found with ethyl tails.", "known_errors": "This kind of calculation missed our marks against measured monolayers, each of which was compared at its measured density, or else at the one with the lowest energy per molecule. For 33 layers the change of work function was off by 0.5 to 0.6 eV (69 to 87%, by the functional), mostly too negative, which is about as poor as guessing one value. Only 8 of those were measured from a clean face, and there rev-vdW-DF2 was off by 0.4 eV (56%). The tilts of 22 were off by 23° (109%), mostly too large. The thicknesses of 13 were off by 18%, and the densities of 18 by 19%, both mostly too small. The energies are unchecked. A second, harder search of 55 random layers found a packing over 0.1 eV lower for 3 of them, by up to 0.3 eV (16%). It moved their changes of work function, which depend strongly on the packing, by about 0.14 eV (12%) on average, and by up to 1.6 eV. Finer k-points moved 16 layers' energies by at most 0.02 eV (0.3% on average). The layer is a perfect crystal with at most three molecules in its cell, on a flat face. So small a cell can space the heads unevenly, which overstates a layer's crowding. A real layer has disordered chains, domains and pinholes, and may rebuild the face, as thiolates do on Cu, Ag and Au by binding adatoms. The search started from the stated form of the head, with acidic protons free to move, so another form may be lower. No barrier to forming the layer, or to its falling apart, was calculated. The energies leave out the entropy that a gas loses on binding, and any solvent, so they don't by themselves say which density forms. ", "face": {"name": "bare anatase TiO₂(101)", "made": "The slab was cut from the bulk crystal, with 4 corrugated layers, of which the lowest is held. Its back is bare and relaxed. It keeps the lattice constants of r²SCAN+rVV10, and was relaxed again in each layer's own cell."}, "molecule": {"formula": "C₁₂H₂₂O₂", "smiles": "OC(=O)CCCCCCCCCC=C", "R": "undec-10-enyl"}, "equation": "R–COOH → RCOO* + H*", "notation": "* marks what is on the face, and a negative energy is downhill from the clean face and the gas. The H* is on one of the face's anions. A tilt is from the face's normal, and the thickness runs from the clean face's highest atom to each molecule's highest, both other than H, and is averaged over the cell's molecules. The change of work function is that of the vacuum level over the face, against that under the slab. It leaves out band bending.", "layers": [{"molecules_per_nm²": 5.17, "area_per_molecule_Å²": 19.3, "molecules_in_the_cell": 2, "k_points": "3×3", "energy_of_the_equation_per_molecule_eV": {"rev-vdW-DF2": -1.95, "r²SCAN+rVV10": -2.13, "optB88-vdW": -2.44, "BEEF-vdW": -1.32}, "energy_per_area_in_rev-vdW-DF2_eV_per_nm²": -10.1, "change_of_work_function_eV": {"rev-vdW-DF2": -0.41, "r²SCAN+rVV10": -0.33, "optB88-vdW": -0.4, "BEEF-vdW": -0.31}, "tilt_of_each_tail_degrees": [28, 28], "thickness_Å": 14.5, "gauche_bonds_within_the_cell's_tails": 0, "each_molecule's_bonds_to_the_face_Å": ["O–Ti 1.95", "O–Ti 1.95"], "packings_relaxed_with_the_potential": 480, "DFT's_other_packings_above_it_eV_per_molecule": [0.02, 0.07]}, {"molecules_per_nm²": 3.45, "area_per_molecule_Å²": 29.0, "molecules_in_the_cell": 2, "k_points": "2×2", "energy_of_the_equation_per_molecule_eV": {"rev-vdW-DF2": -2.06, "r²SCAN+rVV10": -2.23, "optB88-vdW": -2.53, "BEEF-vdW": -1.63}, "energy_per_area_in_rev-vdW-DF2_eV_per_nm²": -7.1, "change_of_work_function_eV": {"rev-vdW-DF2": -0.99, "r²SCAN+rVV10": -0.96, "optB88-vdW": -0.99, "BEEF-vdW": -0.9}, "tilt_of_each_tail_degrees": [49, 52], "thickness_Å": 10.8, "gauche_bonds_within_the_cell's_tails": 0, "each_molecule's_bonds_to_the_face_Å": ["O–Ti 2.03", "O–Ti 2.02, O–Ti 2.08"], "packings_relaxed_with_the_potential": 476, "DFT's_other_packings_above_it_eV_per_molecule": [0.01, 0.02, 0.12]}, {"molecules_per_nm²": 2.58, "area_per_molecule_Å²": 38.7, "molecules_in_the_cell": 1, "k_points": "3×3", "energy_of_the_equation_per_molecule_eV": {"rev-vdW-DF2": -2.0, "r²SCAN+rVV10": -2.22, "optB88-vdW": -2.48, "BEEF-vdW": -1.52}, "energy_per_area_in_rev-vdW-DF2_eV_per_nm²": -5.2, "change_of_work_function_eV": {"rev-vdW-DF2": -1.28, "r²SCAN+rVV10": -1.27, "optB88-vdW": -1.27, "BEEF-vdW": -1.21}, "tilt_of_each_tail_degrees": [63], "thickness_Å": 8.0, "gauche_bonds_within_the_cell's_tails": 0, "each_molecule's_bonds_to_the_face_Å": ["O–Ti 2.07, O–Ti 2.07"], "packings_relaxed_with_the_potential": 240, "DFT's_other_packings_above_it_eV_per_molecule": [0.0, 0.02, 0.09]}], "between_the_densities": {"molecules_per_nm²_with_the_lowest_energy_per_molecule": {"rev-vdW-DF2": 3.45, "r²SCAN+rVV10": 3.45, "optB88-vdW": 3.45, "BEEF-vdW": 3.45}, "one_density_is_within_0.05_eV_of_the_lowest_in_every_method": true, "energy_of_each_added_molecule_eV": {"from 2.58 to 3.45 per nm²": {"rev-vdW-DF2": -2.3, "r²SCAN+rVV10": -2.2, "optB88-vdW": -2.7, "BEEF-vdW": -2.0}, "from 3.45 to 5.17 per nm²": {"rev-vdW-DF2": -1.7, "r²SCAN+rVV10": -1.9, "optB88-vdW": -2.3, "BEEF-vdW": -0.7}}, "note": "An added molecule's energy is a small difference between two layers, which magnifies their errors several times."}, "structure_of_one_layer": {"molecules_per_nm²": 5.17, "cell_Å": [[1.888, 5.124, 0.0], [-7.55, 0.0, 0.0], [0.0, 0.0, 48.0]], "atoms_Å": ["O -3.78 1.53 1.00 held", "Ti -3.78 3.12 1.88 held", "O -5.66 3.63 1.66 held", "O -3.78 5.08 2.40 held", "Ti -3.78 0.34 2.41 held", "O -3.78 2.17 3.38 held", "O -5.66 5.03 4.48", "Ti -0.00 1.65 5.32", "O -5.67 2.07 5.40", "O -0.00 3.57 5.99", "Ti -5.67 3.93 6.08", "O -0.01 0.64 6.89", "O -5.66 3.56 8.05", "Ti -0.01 0.24 8.82", "O -5.67 0.64 8.93", "O -0.01 2.11 9.55", "Ti -5.67 2.49 9.67", "O -5.68 4.33 10.42", "O -5.66 2.15 11.62", "Ti -5.70 3.98 12.34", "O -0.02 4.36 12.43", "O -0.01 0.69 13.12", "Ti -5.64 1.07 13.24", "O -5.72 2.91 13.97", "O -0.00 1.53 1.00 held", "Ti -0.00 3.12 1.88 held", "O -1.89 3.63 1.66 held", "O -0.00 5.08 2.40 held", "Ti -0.00 0.34 2.41 held", "O -0.00 2.17 3.38 held", "O -1.89 5.03 4.48", "Ti -3.78 1.65 5.32", "O -1.89 2.07 5.39", "O -3.78 3.57 5.99", "Ti -1.89 3.93 6.08", "O -3.78 0.64 6.89", "O -1.89 3.56 8.05", "Ti -3.78 0.24 8.82", "O -1.90 0.64 8.93", "O -3.78 2.11 9.55", "Ti -1.89 2.49 9.67", "O -1.91 4.33 10.42", "O -1.88 2.15 11.62", "Ti -1.93 3.98 12.33", "O -3.80 4.36 12.43", "O -3.79 0.69 13.12", "Ti -1.87 1.07 13.24", "O -1.94 2.91 13.97", "O -0.04 5.66 15.11", "C -0.63 6.16 16.18", "O -0.85 7.39 16.32", "C -1.02 5.12 17.19", "C -1.48 5.62 18.56", "C -1.83 4.43 19.46", "C -2.27 4.78 20.88", "C -2.59 3.52 21.69", "C -3.02 3.78 23.13", "C -3.34 2.48 23.88", "C -3.77 2.67 25.33", "C -4.12 1.35 26.02", "C -4.61 1.50 27.42", "C -4.18 0.79 28.47", "H -0.19 4.40 17.29", "H -1.82 4.53 16.71", "H -2.35 6.29 18.45", "H -0.69 6.24 19.03", "H -2.61 3.83 18.96", "H -0.95 3.76 19.51", "H -1.48 5.36 21.39", "H -3.16 5.44 20.84", "H -1.70 2.86 21.69", "H -3.38 2.95 21.17", "H -3.90 4.44 23.14", "H -2.22 4.33 23.67", "H -2.46 1.81 23.84", "H -4.14 1.94 23.33", "H -4.65 3.35 25.37", "H -2.98 3.19 25.90", "H -3.25 0.66 26.00", "H -4.91 0.85 25.41", "H -5.40 2.25 27.58", "H -3.40 0.04 28.36", "H -4.60 0.93 29.47", "O -3.82 5.66 15.11", "C -4.40 6.15 16.18", "O -4.63 7.38 16.32", "C -4.80 5.11 17.19", "C -5.25 5.60 18.56", "C -5.60 4.40 19.45", "C -6.04 4.74 20.87", "C -6.37 3.48 21.67", "C -6.80 3.73 23.12", "C -7.12 2.43 23.86", "C -7.55 2.62 25.32", "C -7.90 1.29 25.99", "C -8.38 1.43 27.41", "C -7.94 0.70 28.44", "H -3.96 4.39 17.28", "H -5.60 4.52 16.71", "H -6.13 6.27 18.45", "H -4.46 6.21 19.03", "H -6.38 3.80 18.95", "H -4.72 3.73 19.50", "H -5.25 5.32 21.38", "H -6.93 5.40 20.84", "H -5.48 2.82 21.67", "H -7.16 2.91 21.15", "H -7.68 4.40 23.13", "H -6.00 4.28 23.65", "H -6.24 1.77 23.82", "H -7.92 1.89 23.31", "H -8.43 3.29 25.36", "H -6.75 3.13 25.89", "H -7.03 0.61 25.97", "H -8.68 0.80 25.39", "H -9.17 2.17 27.57", "H -7.15 -0.04 28.32", "H -8.36 0.83 29.44", "H -0.38 -2.22 14.94", "H -2.27 2.90 14.94"]}, "run_times": ["rev-vdW-DF2 relaxation of a molecule in VASP, with the learned potential PET-MAD-S choosing the steps, 4 runs (36 atoms): 355 to 685 s each on 32 vCPUs (AMD EPYC, Intel Xeon).", "single points of a molecule in VASP, in rev-vdW-DF2, optB88-vdW, BEEF-vdW (36 atoms): 365 s on 32 vCPUs (AMD EPYC).", "single points of a molecule in VASP, in r²SCAN+rVV10 (36 atoms): 386 s on 32 vCPUs (AMD EPYC).", "search over packings with the learned potential PET-MAD-S and D3, 12 runs (70 to 144 atoms): 796 to 2,149 s each on 32 vCPUs (AMD EPYC, Intel Xeon).", "rev-vdW-DF2 relaxation in VASP, with the learned potential PET-MAD-S choosing the steps, 14 runs (72 to 144 atoms): 538 to 2,110 s each on 32 vCPUs (AMD EPYC, Intel Xeon).", "rev-vdW-DF2 relaxation in VASP, with the learned potential PET-MAD-S choosing the steps, 3 runs (48 atoms): 1,031 to 5,595 s each on 16 vCPUs (AMD EPYC, Intel Xeon).", "single points in VASP, in rev-vdW-DF2, optB88-vdW, BEEF-vdW, 4 runs (72 to 144 atoms): 722 to 1,328 s each on 32 vCPUs (AMD EPYC, Intel Xeon).", "single points in VASP, in r²SCAN+rVV10, 5 runs (48 to 144 atoms): 847 to 1,834 s each on 32 vCPUs (AMD EPYC).", "single points in VASP, in rev-vdW-DF2, with spin, 3 runs (84 to 144 atoms): 464 to 1,000 s each on 32 vCPUs (AMD EPYC).", "single points in VASP, in rev-vdW-DF2, optB88-vdW, BEEF-vdW (48 atoms): 981 s on 16 vCPUs (AMD EPYC).", "search over packings with the learned potential PET-MAD-S and D3, 6 runs (59 to 84 atoms): 293 to 556 s each on 16 vCPUs (AMD EPYC, Intel Xeon)."]}